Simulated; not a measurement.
{"property": "ideal tensile strength", "host": "NbN", "host_structure": "rock-salt", "load": "tension along [2 2 1]", "series": ["Ideal strengths of rock-salt NbN", "The ideal strength of rock-salt crystals in tension along [2 2 1]"], "definition": "The crystal is stretched along [2 2 1], which is z, with its atoms and the other five stresses relaxed. The x axis is along [1 -1 0]. The ideal strength is the first peak of the true stress against the engineering strain, along a path that keeps the cell's periodicity and the symmetry that the load leaves. It is an upper bound for a crystal with no defects, and real ones usually fail far below it.", "method": "r²SCAN, PBEsol and RPBE each relaxed the crystal and followed its own path, in VASP 6.6.1 (a patched build), in a cell of 2 atoms with 6,859 k-points and Methfessel–Paxton smearing of 0.2 eV. All values are from plane waves to 600 eV and the PAW datasets Nb_sv_GW and N_GW_new. Stresses were corrected for the basis's Pulay stress. An optimiser of ours relaxed whatever the load's symmetry leaves free, until what was left should change the stress by about 1% or 0.02 GPa, though a point, even the peak, can be some 6% high where the crystal is about to give way. The highest point was then nudged, within that symmetry, and relaxed again more tightly. A fall of under 2% or 0.12 GPa isn't counted as a peak. The peak is the highest calculated point, so its strain can be off by half a step, and its stress can be about 2% low. The runs had no spin, and at the highest stress a start from parallel moments found no lower state. There is no spin–orbit coupling, zero-point motion or temperature.", "known_errors": "On the cases calculated so far, the main method missed its check against published measurements, most of them taken from abstracts or at second hand: the limit in tension should be at least the strength of the best whiskers, nanowires and sheets, and was 2.4 times that at the median of 31 axes. But it was over 10% below in 5, mostly fcc metals along [1 1 0], whose measurements are themselves doubtful. Over all, the order was right in 84% of the pairs whose measurements differ by over 30%. In a sample of cases, a finer k-mesh with less smearing moved most peaks by under 1%, but several metals' by up to 7%. Where a curve pauses, the mesh can also decide whether that pause counts as the first peak, and so change the value severalfold. Single points in a second code, our DFT code, on the same structures gave most peak stresses within 2%, and all over 1 GPa within 6%. A metal's first slope is less certain than its peak. ", "doubts": ["Some of these results are doubtful; see the notes after them."], "peak_stress_GPa": {"r2SCAN": 13.6, "PBEsol": 56.6, "RPBE": 13.6}, "agreement": "The methods span 43 GPa, or 154% of their mean size.", "strain_at_the_peak_percent": {"r2SCAN": 7.5, "PBEsol": 32.5, "RPBE": 8.8}, "how_the_path_ends": {"r2SCAN and PBEsol": "The stress passes through a smooth peak.", "RPBE": "The stress passes through a smooth peak. It then rises again, to at least 15.8 GPa at a strain of 12.5%."}, "earlier_instability": "Whether a distortion that the path forbids sets in earlier wasn't tested.", "peak_stress_over_modulus_under_this_load_r2SCAN": 0.068, "unstrained_crystal": {"space_group": "Fm-3m (225)", "conventional_cell_to_which_the_indices_refer": {"r2SCAN": {"a_ang": 4.411}, "PBEsol": {"a_ang": 4.381}, "RPBE": {"a_ang": 4.442}}, "modulus_under_this_load_from_the_elastic_constants_r2SCAN_GPa": 199, "the_same_from_a_parabola_through_the_path's_first_three_points_r2SCAN_GPa": 190, "structure_r2SCAN": {"cell_ang": [[-1.56, -1.56, 2.206], [1.56, -1.56, 2.206], [0.0, 1.04, 2.941]], "atoms_ang": ["Nb 0.000 0.000 0.000", "N 0.000 -1.040 3.676"]}}, "path_r2SCAN": {"columns": ["strain_percent", "stress_GPa", "energy_meV_per_atom", "volume_change_percent", "strain_along_x_percent", "strain_along_y_percent", "the_Nb–N_bond_that_stretches_most_ang"], "rows": ["0.0 | 0.0 | 0.0 | 0.0 | 0.0 | 0.0 | 2.206", "1.0 | 1.97 | 0.7 | 0.2 | -0.6 | -0.2 | 2.208", "2.5 | 5.21 | 4.2 | 0.6 | -1.3 | -0.6 | 2.213", "5.0 | 10.4 | 17.0 | 1.1 | -2.5 | -1.2 | 2.223", "6.2 | 12.4 | 26.2 | 1.4 | -3.2 | -1.4 | 2.229", "7.5 | 13.6 | 36.6 | 1.6 | -4.0 | -1.6 | 2.235", "8.1 | 13.4 | 41.9 | 1.6 | -4.5 | -1.6 | 2.238", "8.8 | 13.1 | 47.1 | 1.6 | -5.1 | -1.6 | 2.241", "10.0 | 10.3 | 55.9 | 1.3 | -6.9 | -1.1 | 2.249"]}, "path_PBEsol_strain_percent_and_stress_GPa": "0.0 0.02; 1.0 2.12; 2.5 5.62; 5.0 11.2; 7.5 15.5; 10.0 16.0; 11.2 16.2; 12.5 18.7; 15.0 25.1; 17.5 32.2; 20.0 38.9; 22.5 44.9; 25.0 49.9; 27.5 53.8; 30.0 56.1; 32.5 56.6; 35.0 56.0; 37.5 55.5; 40.0 54.5", "path_RPBE_strain_percent_and_stress_GPa": "0.0 0.0; 1.0 1.9; 2.5 4.99; 5.0 9.92; 7.5 13.4; 8.8 13.6; 10.0 13.4; 10.6 13.1; 11.2 13.5; 12.5 15.8", "at_the_highest_stress_r2SCAN": {"space_group": "C2/m (12)", "stresses_xx_yy_zz_yz_xz_xy_GPa_tension_positive": [-0.02, -0.01, 13.6, 0.0, 0.0, 0.0], "bonds_in_the_cell_with_their_lengths_unstrained_and_here_ang": ["4 Nb–N: 2.21 to 2.23", "2 Nb–N: 2.21 to 2.20"], "structure": {"cell_ang": [[-1.497, -1.535, 2.379], [1.497, -1.535, 2.379], [0.0, 1.023, 3.156]], "atoms_ang": ["Nb 0.000 0.000 0.000", "N 0.000 -1.023 3.957"]}}, "notes_on_the_results": {"doubts": ["In r²SCAN this structure is unstable, or nearly so, even with no load: its lowest phonon is 10.63i THz at q = (1, 0, 0), and its stiffness's least eigenvalue 65 GPa. So the values are those of a crystal that may distort only as far as its cell and symmetry allow.", "The functionals peak at very different strains, so they may not fail in the same way."]}, "run_times": ["r²SCAN relaxation of the crystal, in VASP (2 atoms): 236 s on 16 vCPUs (AMD EPYC).", "r²SCAN relaxations along the path, in VASP, 2 runs (2 atoms): 981 to 1,302 s each on 16 vCPUs (AMD EPYC).", "r²SCAN single point at the peak, and a trial of moments, in VASP (2 atoms): 300 s on 16 vCPUs (AMD EPYC).", "r²SCAN phonons and stiffness of the unstrained crystal, in VASP (32 atoms): 1,717 s on 32 vCPUs (AMD EPYC).", "PBEsol relaxation of the crystal, in VASP (2 atoms): 28 s on 16 vCPUs (Intel Xeon).", "PBEsol relaxations along the path, in VASP, 2 runs (2 atoms): 767 to 1,401 s each on 16 vCPUs (AMD EPYC).", "RPBE relaxation of the crystal, in VASP (2 atoms): 28 s on 16 vCPUs (AMD EPYC).", "RPBE relaxations along the path, in VASP (2 atoms): 1,189 s on 16 vCPUs (AMD EPYC)."]}